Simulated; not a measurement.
{"material": "Pm-3m NiAl(110) on I4/mcm SrS₂(100)", "family": "metals on semiconductors and insulators", "design": {"substrate": "SrS2", "film": "NiAl", "fit": 1}, "method": "One abrupt interface between two stoichiometric slabs in vacuum, at 0 K, with the film strained to the substrate. Indices are on the axes of each space group's standard setting. Each crystal was relaxed beforehand in r²SCAN+rVV10 in VASP. The learned potential PET-MAD ranked its faces and endings, and with D3 chose the arrangement, and but for magnetic metals and some other magnets set the film's thinning and inner displacements and each slab's far face, which DFT holds as they are. r²SCAN+rVV10 in our DFT code (PAW, 480 eV, dipole correction) relaxed up to 6 Å on each side of the interface, and the same atoms of each slab alone, for up to three pairs of endings. The values are those of the pair with the highest work of separation less the cost of its two cuts, which is the potential's less what the bare slabs gain in DFT. Band edges are those of the unstrained bulk crystals in HSE06, plus any spin–orbit shift from r²SCAN in VASP, lined up by the atoms' potentials in each slab's middle, and followed to the interface along any field there.", "check_against_measurements": {"summary": "The barriers were compared with published measurements on 249 pairs, whatever face was measured and with a pair's two barriers related by its measured gap, and were 0.45 eV off for electrons and 0.53 for holes (root mean square), with the largest misses on wide gaps. Their differences between two substrates under one metal beat predicting none, though for electrons only narrowly without the gaps of over 5 eV, but those between two metals on one substrate didn't: they were 0.44 eV off against 0.38, though 70% of those measured at 0.2 eV or more had the right sign. The works were compared with those of 62 pairs, mostly from liquid drops on ceramics or glass and then raised by 28% (the median by which the solid metals' calculated surface energies exceed their liquids' measured surface tensions), and were 0.76 J/m² too high on average, most of all on nitrides, SiC and diamond, and their differences were worse than predicting none (1.04 against 0.54 J/m²). The dipole is unchecked. Where two metals' barriers were calculated to differ by 0.65 eV or more, the measured difference was typically a third of that, so a ranking of metals is the calculation's, and may not hold in real contacts. The 25 electron barriers that were calculated at 0.6 eV or less, with 1.5 eV or more for holes, were 0.5 eV too low on average. About a fifth of the library was added after this comparison: most of its magnets, ordered alloys and semimetals, every crystal of over 24 atoms, and those with Pr, Nd or a noble gas. Eleven electron barriers with those metals, seven of them Cr's, were then 0.77 eV off, or 0.43 without Cr on BN, which was 2.2 eV too low. Three more were stopped unfinished.", "properties": {"electron barrier": {"bar": "missed, with an error in a change of substrate of 0.63 eV, against a bar of 0.40 and 1.31 for predicting no change", "least_change_taken_as_resolved": "0.65 eV"}, "hole barrier": {"bar": "missed, with an error in a change of substrate of 0.80 eV, against a bar of 0.40 and 1.71 for predicting no change", "least_change_taken_as_resolved": "0.8 eV"}}, "failed": {"a barrier's change between two metals on one substrate": "an error of 0.44 eV, against a bar of 0.40 and 0.38 for predicting no change", "work of separation": "an error in a change of 1.04 J/m², against a bar of 0.45 and 0.54 for predicting no change"}}, "known_limit": "Against measurements of liquid metals on crystals with a gap, this method's works of separation did worse than predicting no change. They are those of ideal, clean faces, and can be many times the measured ones, above all on diamond, SiC and nitrides. Our DFT code often warns that a k-mesh, which is shifted off Γ, lacks the crystal's symmetry. For 107 bulk crystals with that warning, the HSE06 gaps were within 0.1 eV of VASP's. Its effect on the slabs is untested.", "warnings": ["Nothing tests how far the two crystals would react in time, or whether this interface could be grown. Other faces, endings or oxygen contents can give very different values."], "caution": "Some of these results are doubtful; see the notes after them.", "substrate": {"formula": "SrS2", "space_group": "I4/mcm", "lattice_lengths_A": [6.103, 6.103, 7.635], "face": "(100)", "cells_in_the_ending": 1, "outer_planes_before_relaxing": "S₂, Sr₂ at 0.7 Å, S₂ at 1.5 Å", "on_the_relaxed_bare_face": "each element's outermost atom lies at a depth of 0.0 Å for S and 0.9 Å for Sr", "hse06_gap_eV": 2.38, "r2scan_rvv10_gap_without_spin_orbit_coupling_eV": 1.68, "spin_orbit_coupling_included": true, "bare_ionisation_energy_eV": 4.91, "bare_electron_affinity_eV": 2.53}, "film": {"formula": "NiAl", "space_group": "Pm-3m", "lattice_lengths_A": [2.857, 2.857, 2.857], "face": "(110)", "cells_in_the_ending": 1, "outer_planes_before_relaxing": "NiAl, NiAl at 2.0 Å", "on_the_relaxed_bare_face": "each element's outermost atom lies at a depth of 0.0 Å for Al and 0.2 Å for Ni", "note": "The lattice lengths are the unstrained crystal's, and the bare levels the strained film's.", "bare_work_function_eV": 4.92}, "fit": "8 cells of NiAl(110) on 2 of SrS₂(100), with [1-1-1] along [011], in 93.2 Å² and 168 atoms; the film is strained by +3.8% and −2.8% in the plane and −1.2% along its normal", "values": {"electron_barrier_eV": 2.05, "hole_barrier_eV": 0.32, "work_of_separation_J_per_m2": 1.54, "shortest_distance_across_A": 2.23, "interface_dipole_eV": 0.34}, "standard_errors": {"electron_barrier_eV": 0.2, "hole_barrier_eV": 0.2, "interface_dipole_eV": 0.2}, "definitions": {"electron_barrier_eV": "The substrate's conduction edge less the Fermi level.", "hole_barrier_eV": "The Fermi level less the substrate's valence edge.", "work_of_separation_J_per_m2": "The energy to part the interface into two relaxed slabs, with the film still strained.", "shortest_distance_across_A": "The shortest distance between an atom of the substrate and one of the film.", "interface_dipole_eV": "How far joining raises the film's levels against the substrate's, from where a common vacuum level puts them.", "standard_errors": "Rough allowances for tied endings, a field in a slab, charge in r²SCAN's bands or a semimetal's gap on the k-mesh. They aren't statistical, and leave out the method's own error."}, "search": ["the learned potential PET-MAD, with D3's dispersion, relaxed 32 placings, and has a work of separation of 1.53 J/m² for this one", "SrS₂ ends, before relaxing and in one cell of its face, in S₂, Sr₂ at 0.7 Å, S₂ at 1.5 Å", "NiAl ends, before relaxing and in one cell of its face, in NiAl, NiAl at 2.0 Å"], "other_endings": [], "bonding": "shortest distance across 2.23 Å (Ni–S, the film's atom first); contacts within 1.17 times their covalent radii and 0.7 Å of both atoms' shortest: Ni–S 6.4 per nm² at 2.23–2.29 Å, Al–S 6.4 per nm² at 2.34–2.54 Å, Ni–Sr 2.1 per nm² at 3.52–3.53 Å", "structure": {"cell_A": [[6.103, 7.635, 0.0], [-6.103, 7.635, 0.0], [0.0, 0.0, 43.2]], "symbols": "S S Sr Sr S S S S Sr Sr S S S S Sr Sr S S S S Sr Sr S S S S Sr Sr S S S S Sr Sr S S S S Sr Sr S S S S Sr Sr S S S S Sr Sr S S S S Sr Sr S S S S Sr Sr S S S S Sr Sr S S Ni Al Ni Al Ni Al Ni Al Ni Al Ni Al Ni Al Ni Al Ni Al Ni Al Ni Al Ni Al Ni Al Ni Al Ni Al Ni Al Ni Al Ni Al Ni Al Ni Al Ni Al Ni Al Ni Al Ni Al Ni Al Ni Al Ni Al Ni Al Ni Al Ni Al Ni Al Ni Al Ni Al Ni Al Ni Al Ni Al Ni Al Ni Al Ni Al Ni Al Ni Al Ni Al Ni Al Ni Al Ni Al Ni Al Ni Al Ni Al", "substrate_atoms": 72, "positions_from_the_learned_potential_A": [[-5.21, 7.64, 7.09], [-0.89, 11.45, 7.09], [3.06, 5.73, 7.98], [-3.05, 9.55, 7.98], [5.44, 7.64, 8.52], [0.67, 3.82, 8.52], [-2.35, 11.45, 10.21], [-3.75, 7.64, 10.21], [0.0, 1.91, 10.9], [0.0, 5.73, 10.9], [2.28, 3.82, 11.71], [3.83, 7.64, 11.71], [-5.36, 7.64, 13.24], [-0.74, 11.45, 13.24], [3.05, 5.73, 13.98], [-3.05, 9.54, 13.98], [5.36, 7.64, 14.73], [0.74, 3.82, 14.73], [-2.31, 11.45, 16.29], [-3.79, 7.64, 16.29], [0.0, 1.91, 17.03], [-0.0, 5.73, 17.03], [2.31, 3.82, 17.78], [3.79, 7.64, 17.78], [-5.31, 7.65, 19.36], [-0.68, 11.48, 19.32], [3.05, 5.72, 20.17], [-3.0, 9.6, 20.13], [5.32, 7.61, 20.77], [0.78, 3.83, 20.78], [-2.33, 11.36, 22.45], [-3.89, 7.53, 22.53], [-0.03, 1.9, 22.83], [0.25, 5.87, 22.96], [1.38, 3.74, 24.64], [4.72, 7.68, 24.64], [0.89, 7.64, 7.09], [-0.89, 3.82, 7.09], [-3.05, 5.73, 7.98], [3.05, 9.55, 7.98], [-0.66, 7.64, 8.52], [0.67, 11.46, 8.52], [-2.35, 3.82, 10.21], [2.35, 7.64, 10.21], [0.0, 9.54, 10.9], [0.0, 13.36, 10.9], [2.28, 11.45, 11.71], [-2.27, 7.64, 11.71], [0.74, 7.64, 13.24], [-0.74, 3.82, 13.24], [-3.05, 5.73, 13.98], [3.05, 9.54, 13.98], [-0.74, 7.64, 14.73], [0.74, 11.45, 14.73], [-2.31, 3.82, 16.29], [2.31, 7.64, 16.29], [0.0, 9.54, 17.03], [-0.0, 13.36, 17.03], [2.31, 11.45, 17.78], [-2.31, 7.64, 17.78], [0.67, 7.61, 19.32], [-0.79, 3.8, 19.36], [-3.05, 5.73, 20.08], [2.99, 9.48, 20.12], [-0.84, 7.63, 20.79], [0.84, 11.46, 20.79], [-2.22, 3.93, 22.53], [2.34, 7.74, 22.44], [-0.0, 9.54, 23.01], [-0.23, 13.21, 22.95], [2.42, 11.56, 24.1], [-2.43, 7.51, 24.1], [3.05, 5.71, 35.95], [4.57, 7.62, 36.11], [-1.15, 13.82, 34.01], [2.67, 7.14, 34.06], [3.05, 5.71, 32.06], [4.57, 7.62, 32.06], [-1.15, 13.81, 30.08], [2.68, 7.13, 30.06], [3.05, 5.71, 27.99], [4.58, 7.59, 28.09], [-1.12, 13.62, 26.14], [2.66, 7.22, 25.94], [-0.0, 1.89, 35.95], [1.52, 3.8, 36.11], [-4.2, 10.0, 34.01], [-0.39, 3.32, 34.06], [-0.0, 1.89, 32.06], [1.52, 3.8, 32.06], [1.9, 2.37, 30.07], [-0.38, 3.33, 30.08], [-0.0, 1.89, 28.1], [1.52, 3.83, 28.09], [-4.2, 9.89, 26.24], [-0.41, 3.39, 26.14], [2.29, 8.57, 35.95], [3.81, 10.48, 36.11], [4.19, 9.05, 34.01], [1.9, 10.01, 34.06], [2.29, 8.57, 32.06], [3.81, 10.48, 32.06], [4.2, 9.04, 30.07], [1.91, 10.0, 30.08], [2.32, 8.58, 28.07], [3.8, 10.51, 28.12], [4.2, 9.17, 26.24], [1.89, 9.99, 26.02], [-0.77, 4.76, 35.95], [0.76, 6.67, 36.11], [1.14, 5.23, 34.01], [-1.15, 6.19, 34.06], [-0.77, 4.75, 32.06], [0.76, 6.66, 32.06], [1.15, 5.24, 30.08], [-1.15, 6.19, 30.08], [-0.77, 4.77, 28.09], [0.77, 6.7, 28.1], [1.12, 5.43, 26.14], [-1.16, 6.22, 26.12], [1.52, 11.44, 35.95], [-3.06, 5.71, 36.11], [-2.67, 4.28, 34.01], [1.14, 12.87, 34.06], [1.52, 11.44, 32.06], [-3.05, 5.71, 32.06], [-2.67, 4.29, 30.08], [1.14, 12.86, 30.08], [1.53, 11.42, 28.12], [-3.05, 5.71, 28.08], [-2.67, 4.26, 26.15], [1.15, 12.84, 26.13], [-1.53, 7.62, 35.95], [-0.0, 9.53, 36.11], [0.38, 8.1, 34.01], [-1.91, 9.05, 34.06], [-1.53, 7.62, 32.06], [-0.0, 9.53, 32.06], [0.39, 8.1, 30.07], [-1.91, 9.06, 30.08], [-1.53, 7.63, 28.12], [-0.0, 9.53, 28.09], [0.38, 8.13, 26.16], [-1.9, 9.07, 26.02], [0.76, 14.3, 35.95], [-3.82, 8.57, 36.11], [-3.44, 7.14, 34.01], [-5.73, 8.1, 34.06], [0.76, 14.3, 32.06], [-3.82, 8.57, 32.06], [-3.43, 7.13, 30.08], [-5.72, 8.09, 30.08], [0.77, 14.29, 28.1], [-3.8, 8.55, 28.12], [-3.44, 7.16, 26.15], [-5.7, 8.04, 26.14], [-2.29, 10.48, 35.95], [-0.77, 12.39, 36.11], [-0.38, 10.96, 34.01], [-2.67, 11.91, 34.06], [-2.29, 10.48, 32.06], [-0.77, 12.39, 32.06], [-0.39, 10.96, 30.07], [3.42, 4.29, 30.06], [-2.33, 10.48, 28.07], [-0.77, 12.36, 28.1], [-0.38, 10.93, 26.17], [-2.66, 11.84, 25.93]], "relaxed_positions_A": [[-5.21, 7.64, 7.09], [-0.89, 11.45, 7.09], [3.06, 5.73, 7.98], [-3.05, 9.55, 7.98], [5.44, 7.64, 8.52], [0.67, 3.82, 8.52], [-2.35, 11.45, 10.21], [-3.75, 7.64, 10.21], [0.0, 1.91, 10.9], [0.0, 5.73, 10.9], [2.28, 3.82, 11.71], [3.83, 7.64, 11.71], [-5.36, 7.64, 13.24], [-0.74, 11.45, 13.24], [3.05, 5.73, 13.98], [-3.05, 9.54, 13.98], [5.36, 7.64, 14.73], [0.74, 3.82, 14.73], [-2.31, 11.45, 16.29], [-3.79, 7.64, 16.29], [0.0, 1.91, 17.03], [0.0, 5.73, 17.03], [2.31, 3.82, 17.78], [3.79, 7.64, 17.78], [-5.32, 7.65, 19.37], [-0.68, 11.47, 19.32], [3.05, 5.73, 20.15], [-2.99, 9.6, 20.12], [5.3, 7.61, 20.77], [0.81, 3.84, 20.78], [-2.33, 11.37, 22.45], [-3.85, 7.55, 22.5], [-0.02, 1.91, 22.8], [0.23, 5.85, 22.94], [1.33, 3.71, 24.63], [4.77, 7.71, 24.63], [0.89, 7.64, 7.09], [-0.89, 3.82, 7.09], [-3.05, 5.73, 7.98], [3.05, 9.55, 7.98], [-0.66, 7.64, 8.52], [0.67, 11.46, 8.52], [-2.35, 3.82, 10.21], [2.35, 7.64, 10.21], [0.0, 9.54, 10.9], [0.0, 13.36, 10.9], [2.28, 11.45, 11.71], [-2.27, 7.64, 11.71], [0.74, 7.64, 13.24], [-0.74, 3.82, 13.24], [-3.05, 5.73, 13.98], [3.05, 9.54, 13.98], [-0.74, 7.64, 14.73], [0.74, 11.45, 14.73], [-2.31, 3.82, 16.29], [2.31, 7.64, 16.29], [0.0, 9.54, 17.03], [0.0, 13.36, 17.03], [2.31, 11.45, 17.78], [-2.31, 7.64, 17.78], [0.68, 7.62, 19.32], [-0.78, 3.8, 19.37], [-3.05, 5.73, 20.07], [2.99, 9.49, 20.11], [-0.84, 7.63, 20.78], [0.84, 11.46, 20.78], [-2.26, 3.91, 22.5], [2.33, 7.72, 22.44], [-0.0, 9.54, 22.98], [-0.21, 13.24, 22.93], [2.37, 11.55, 24.11], [-2.37, 7.53, 24.11], [3.05, 5.71, 35.97], [4.58, 7.62, 36.13], [-1.14, 13.82, 34.03], [2.67, 7.14, 34.08], [3.05, 5.71, 32.08], [4.58, 7.62, 32.08], [-1.15, 13.82, 30.1], [2.68, 7.13, 30.07], [3.05, 5.71, 28.01], [4.58, 7.6, 28.1], [-1.14, 13.67, 26.15], [2.65, 7.21, 25.93], [-0.0, 1.89, 35.97], [1.52, 3.8, 36.13], [-4.2, 10.01, 34.03], [-0.38, 3.33, 34.08], [0.0, 1.89, 32.08], [1.53, 3.8, 32.08], [1.9, 2.38, 30.09], [-0.38, 3.33, 30.09], [0.0, 1.89, 28.1], [1.52, 3.83, 28.1], [-4.16, 9.92, 26.24], [-0.42, 3.37, 26.14], [2.29, 8.58, 35.97], [3.81, 10.49, 36.13], [4.2, 9.05, 34.03], [1.91, 10.01, 34.08], [2.29, 8.57, 32.08], [3.81, 10.48, 32.08], [4.2, 9.04, 30.09], [1.91, 10.0, 30.09], [2.31, 8.58, 28.07], [3.8, 10.5, 28.12], [4.16, 9.14, 26.24], [1.88, 9.98, 26.02], [-0.76, 4.76, 35.97], [0.76, 6.67, 36.13], [1.14, 5.23, 34.03], [-1.15, 6.19, 34.08], [-0.76, 4.76, 32.08], [0.76, 6.67, 32.08], [1.15, 5.24, 30.1], [-1.14, 6.19, 30.09], [-0.78, 4.77, 28.09], [0.77, 6.67, 28.11], [1.15, 5.39, 26.15], [-1.14, 6.2, 26.12], [1.53, 11.44, 35.97], [-3.05, 5.71, 36.13], [-2.67, 4.28, 34.03], [1.14, 12.87, 34.08], [1.53, 11.44, 32.08], [-3.05, 5.71, 32.08], [-2.68, 4.29, 30.09], [1.14, 12.87, 30.09], [1.53, 11.43, 28.09], [-3.05, 5.71, 28.08], [-2.7, 4.25, 26.13], [1.14, 12.86, 26.12], [-1.53, 7.62, 35.97], [-0.0, 9.53, 36.13], [0.38, 8.1, 34.03], [-1.91, 9.05, 34.08], [-1.53, 7.62, 32.08], [-0.0, 9.53, 32.08], [0.39, 8.1, 30.07], [-1.91, 9.05, 30.09], [-1.53, 7.63, 28.09], [0.0, 9.53, 28.1], [0.37, 8.11, 26.19], [-1.87, 9.08, 26.02], [0.76, 14.3, 35.97], [-3.82, 8.58, 36.13], [-3.43, 7.14, 34.03], [-5.72, 8.1, 34.08], [0.76, 14.3, 32.08], [-3.81, 8.58, 32.08], [-3.43, 7.13, 30.09], [-5.72, 8.09, 30.09], [0.78, 14.29, 28.09], [-3.8, 8.56, 28.12], [-3.41, 7.17, 26.12], [-5.68, 8.06, 26.14], [-2.29, 10.48, 35.97], [-0.76, 12.39, 36.13], [-0.38, 10.96, 34.03], [-2.67, 11.92, 34.08], [-2.29, 10.48, 32.08], [-0.76, 12.39, 32.08], [-0.39, 10.96, 30.07], [3.42, 4.29, 30.07], [-2.31, 10.48, 28.06], [-0.77, 12.38, 28.11], [-0.37, 10.95, 26.19], [-2.65, 11.85, 25.92]], "largest_force_eV_per_A": 0.017}, "notes_on_the_results": {"warnings": ["The Fermi level has reached r²SCAN's own valence band, whose carriers hold it back, so the barriers are less sure. The edges are read just behind the relaxed atoms.", "The joined cell has rearranged, moving an atom of S in SrS₂ by 1.2 Å, and another search could end elsewhere.", "The crystals have begun to react or mix, and the values include that. These atoms have lost at least half of their shortest bonds to their own crystal, and are bonded to the other: 2 S of SrS₂ (from S to Ni)."]}, "run_times": ["structure search with the learned potential PET-MAD and D3 (168 atoms): 187 s on 16 vCPUs (AMD EPYC).", "r²SCAN+rVV10 potentials and edges of a bulk crystal in our DFT code (6 atoms): 5 s on 16 vCPUs (AMD EPYC).", "HSE06 band edges of a bulk crystal in our DFT code (6 atoms): 10 s on 16 vCPUs (AMD EPYC).", "r²SCAN+rVV10 relaxation of a slab in our DFT code, 3 runs (72 to 168 atoms): 78 to 381 s each on 16 vCPUs (Intel Xeon).", "r²SCAN+rVV10 single point of a slab in our DFT code, 3 runs (72 to 168 atoms): 57 to 1,087 s each on 16 vCPUs (AMD EPYC, Intel Xeon)."]}